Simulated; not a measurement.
{"material": "R3m ZrCl₂(0001) on P2₁/c Pb₂O₃(10-2)", "family": "junctions of semiconductors and insulators", "design": {"substrate": "Pb2O3", "film": "ZrCl2", "fit": 1}, "method": "One abrupt interface between two stoichiometric slabs in vacuum, at 0 K, with the film strained to the substrate. Indices are on the axes of each space group's standard setting. Each crystal was relaxed beforehand in r²SCAN+rVV10 in VASP. The learned potential PET-MAD ranked its faces and endings, and with D3 chose the arrangement, and but for magnetic metals and some other magnets set the film's thinning and inner displacements and each slab's far face, which DFT holds as they are. r²SCAN+rVV10 in our DFT code (PAW, 480 eV, dipole correction) relaxed up to 6 Å on each side of the interface, and the same atoms of each slab alone, for up to three pairs of endings. The values are those of the pair with the highest work of separation less the cost of its two cuts, which is the potential's less what the bare slabs gain in DFT. Band edges are those of the unstrained bulk crystals in HSE06, plus any spin–orbit shift from r²SCAN in VASP, lined up by the atoms' potentials in each slab's middle, and followed to the interface along any field there.", "check_against_measurements": {"summary": "The valence offsets were compared with published measurements on 103 pairs, whatever face was measured, and the conduction offsets on 40, many of them derived from measured gaps. They were 0.91 and 0.93 eV off (root mean square). Half of the valence offsets were within 0.38 eV, but 19 missed by over 1 eV, and the worst by 3.9 eV. Sorted afterwards, those with a face that is said to be made neutral by a partly filled plane, or with a warning of a field, did no better than predicting no change, and those with a gap of over 6 eV were about 1.2 eV off. The work and the dipole are unchecked. About a fifth of the library was added after this comparison: most of its magnets, ordered alloys and semimetals, every crystal of over 24 atoms, and those with Pr, Nd or a noble gas.", "properties": {"valence offset": {"bar": "missed, with a mean error in a change of 0.92 eV, against a bar of 0.35 and 1.76 for predicting no change", "least_change_taken_as_resolved": "0.95 eV"}, "conduction offset": {"bar": "missed, with a mean error in a change of 0.70 eV, against a bar of 0.35 and 1.42 for predicting no change", "least_change_taken_as_resolved": "0.95 eV"}}}, "known_limit": "Our DFT code often warns that a k-mesh, which is shifted off Γ, lacks the crystal's symmetry. For 107 bulk crystals with that warning, the HSE06 gaps were within 0.1 eV of VASP's. Its effect on the slabs is untested.", "warnings": ["Nothing tests how far the two crystals would react in time, or whether this interface could be grown. Other faces, endings or oxygen contents can give very different values."], "substrate": {"formula": "Pb2O3", "space_group": "P2_1/c", "lattice_lengths_A": [7.562, 5.659, 7.824], "face": "(10-2)", "cells_in_the_ending": 1, "outer_planes_before_relaxing": "Pb₂O₂, Pb₂O₄ at 0.8 Å, Pb₂O₄ at 1.9 Å, Pb₂O₂ at 2.6 Å", "on_the_relaxed_bare_face": "each element's outermost atom lies at a depth of 0.0 Å for O and 0.0 Å for Pb", "hse06_gap_eV": 1.99, "r2scan_rvv10_gap_without_spin_orbit_coupling_eV": 1.41, "spin_orbit_coupling_included": true, "bare_ionisation_energy_eV": 6.11, "bare_electron_affinity_eV": 4.12}, "film": {"formula": "ZrCl2", "space_group": "R3m", "lattice_lengths_A": [3.389, 3.389, 19.423], "face": "(0001)", "cells_in_the_ending": 1, "outer_planes_before_relaxing": "Cl, Zr at 1.7 Å", "on_the_relaxed_bare_face": "each element's outermost atom lies at a depth of 0.0 Å for Cl and 1.7 Å for Zr", "note": "The lattice lengths are the unstrained crystal's, and the bare levels the strained film's.", "hse06_gap_eV": 1.37, "r2scan_rvv10_gap_without_spin_orbit_coupling_eV": 1.02, "spin_orbit_coupling_included": true, "bare_ionisation_energy_eV": 4.35, "bare_electron_affinity_eV": 2.98}, "fit": "8 cells of ZrCl₂(0001) on 1 of Pb₂O₃(10-2), with [10-10] along [010], in 79.5 Å² and 216 atoms; the film is strained by +3.6% and −3.6% in the plane and +0.2% along its normal", "values": {"valence_offset_eV": 1.57, "conduction_offset_eV": 0.95, "work_of_separation_J_per_m2": 0.24, "shortest_distance_across_A": 3.19, "interface_dipole_eV": -0.19, "alignment": "staggered (type II), with the lower conduction edge in Pb₂O₃ and the higher valence edge in ZrCl₂"}, "standard_errors": {}, "definitions": {"valence_offset_eV": "The film's valence edge less the substrate's.", "conduction_offset_eV": "The film's conduction edge less the substrate's.", "work_of_separation_J_per_m2": "The energy to part the interface into two relaxed slabs, with the film still strained.", "shortest_distance_across_A": "The shortest distance between an atom of the substrate and one of the film.", "interface_dipole_eV": "How far joining raises the film's levels against the substrate's, from where a common vacuum level puts them."}, "search": ["the learned potential PET-MAD, with D3's dispersion, relaxed 32 placings, and has a work of separation of 0.22 J/m² for this one", "Pb₂O₃ ends, before relaxing and in one cell of its face, in Pb₂O₂, Pb₂O₄ at 0.8 Å, Pb₂O₄ at 1.9 Å, Pb₂O₂ at 2.6 Å", "ZrCl₂ ends, before relaxing and in one cell of its face, in Cl, Zr at 1.7 Å"], "other_endings": [], "bonding": "shortest distance across 3.19 Å (Cl–O, the film's atom first); contacts within 1.17 times their covalent radii and 0.7 Å of both atoms' shortest: none", "structure": {"cell_A": [[5.659, 0.0, 0.0], [0.0, 14.047, 0.0], [0.0, 0.0, 61.44]], "symbols": "O O Pb Pb O O Pb Pb O O O O Pb Pb O O Pb Pb O O O O Pb Pb O O Pb Pb O O O O Pb Pb O O Pb Pb O O O O Pb Pb O O Pb Pb O O O O Pb Pb O O Pb Pb O O O O Pb Pb O O Pb Pb O O O O Pb Pb O O Pb Pb O O O O Pb Pb O O Pb Pb O O O O Pb Pb O O Pb Pb O O O O Pb Pb O O Pb Pb O O O O Pb Pb O O Pb Pb O O Cl Zr Cl Cl Zr Cl Cl Zr Cl Cl Zr Cl Cl Zr Cl Cl Zr Cl Cl Zr Cl Cl Zr Cl Cl Zr Cl Cl Zr Cl Cl Zr Cl Cl Zr Cl Cl Zr Cl Cl Zr Cl Cl Zr Cl Cl Zr Cl Cl Zr Cl Cl Zr Cl Cl Zr Cl Cl Zr Cl Cl Zr Cl Cl Zr Cl Cl Zr Cl Cl Zr Cl Cl Zr Cl Cl Zr Cl Cl Zr Cl Cl Zr Cl Cl Zr Cl Cl Zr Cl Cl Zr Cl Cl Zr Cl", "substrate_atoms": 120, "positions_from_the_learned_potential_A": [[2.27, 9.86, 6.83], [0.56, 2.83, 6.83], [1.36, 12.48, 6.84], [1.47, 5.46, 6.84], [3.52, 12.43, 7.48], [4.97, 5.41, 7.48], [4.4, 3.39, 7.72], [4.09, 10.41, 7.72], [5.06, 8.5, 7.73], [3.43, 1.47, 7.73], [0.34, 11.11, 8.45], [2.49, 4.09, 8.45], [1.53, 2.01, 8.59], [1.3, 9.03, 8.59], [2.02, 7.03, 8.5], [0.81, 0.0, 8.5], [4.2, 6.82, 9.2], [4.28, 13.84, 9.19], [3.08, 9.96, 9.57], [5.4, 2.93, 9.57], [2.45, 1.87, 10.61], [0.38, 8.89, 10.61], [1.36, 5.01, 10.81], [1.46, 12.04, 10.81], [3.56, 4.78, 11.42], [4.93, 11.81, 11.42], [4.22, 9.82, 11.45], [4.27, 2.8, 11.45], [5.16, 0.82, 11.67], [3.32, 7.84, 11.67], [0.52, 3.42, 12.36], [2.31, 10.44, 12.36], [1.44, 8.44, 12.57], [1.39, 1.42, 12.57], [2.11, 13.48, 12.64], [0.72, 6.46, 12.64], [4.3, 13.27, 13.26], [4.19, 6.24, 13.26], [3.21, 2.41, 13.35], [5.28, 9.43, 13.35], [2.45, 8.33, 14.53], [0.38, 1.31, 14.53], [1.36, 11.52, 14.62], [1.47, 4.49, 14.62], [3.55, 11.3, 15.25], [4.94, 4.28, 15.25], [4.22, 2.29, 15.32], [4.27, 9.32, 15.32], [5.14, 7.32, 15.52], [3.35, 0.29, 15.52], [0.52, 9.91, 16.24], [2.31, 2.89, 16.24], [1.44, 0.89, 16.44], [1.39, 7.91, 16.44], [2.11, 5.93, 16.51], [0.72, 12.95, 16.51], [4.3, 5.71, 17.14], [4.19, 12.74, 17.14], [3.21, 8.9, 17.23], [5.28, 1.88, 17.23], [2.45, 0.78, 18.41], [0.38, 7.8, 18.41], [1.36, 3.96, 18.5], [1.47, 10.99, 18.5], [3.55, 3.75, 19.12], [4.94, 10.77, 19.12], [4.22, 8.79, 19.19], [4.27, 1.76, 19.19], [5.14, 13.81, 19.4], [3.35, 6.79, 19.4], [0.52, 2.36, 20.11], [2.31, 9.38, 20.11], [1.44, 7.38, 20.32], [1.39, 0.36, 20.32], [2.11, 12.42, 20.39], [0.72, 5.4, 20.39], [4.3, 12.2, 21.01], [4.19, 5.18, 21.01], [3.21, 1.35, 21.1], [5.28, 8.37, 21.1], [2.45, 7.27, 22.28], [0.38, 0.25, 22.28], [1.36, 10.46, 22.37], [1.47, 3.43, 22.37], [3.55, 10.24, 23.0], [4.94, 3.22, 23.0], [4.22, 1.23, 23.07], [4.27, 8.26, 23.07], [5.14, 6.26, 23.27], [3.35, 13.28, 23.27], [0.49, 8.86, 23.98], [2.33, 1.84, 23.98], [1.44, 13.9, 24.18], [1.39, 6.87, 24.18], [2.1, 4.89, 24.23], [0.73, 11.91, 24.24], [4.3, 4.66, 24.82], [4.19, 11.68, 24.81], [3.21, 7.81, 25.03], [5.28, 0.79, 25.03], [2.55, 13.78, 26.08], [0.28, 6.75, 26.08], [1.42, 2.86, 26.41], [1.41, 9.88, 26.39], [3.63, 2.65, 27.06], [4.86, 9.69, 27.05], [4.14, 7.68, 27.04], [4.35, 0.64, 27.04], [5.31, 12.64, 27.19], [3.18, 5.62, 27.2], [0.57, 1.2, 27.94], [2.26, 8.24, 27.92], [1.27, 6.32, 27.94], [1.56, 13.34, 27.94], [2.13, 11.31, 28.13], [0.7, 4.29, 28.16], [4.3, 11.19, 28.7], [4.18, 4.16, 28.71], [3.36, 13.95, 28.83], [5.14, 6.96, 28.83], [4.86, 2.29, 54.61], [1.12, 2.29, 52.89], [4.86, 2.29, 51.17], [1.15, 2.29, 48.15], [0.24, 0.54, 46.44], [3.98, 0.54, 44.72], [0.21, 0.54, 41.66], [4.95, 2.29, 39.95], [0.21, 0.54, 38.23], [4.97, 2.28, 35.22], [1.23, 2.28, 33.5], [4.98, 2.28, 31.78], [4.86, 5.8, 54.61], [1.12, 5.8, 52.89], [4.86, 5.8, 51.17], [1.15, 5.81, 48.15], [0.24, 4.05, 46.44], [3.98, 4.05, 44.72], [0.21, 4.05, 41.66], [4.95, 5.8, 39.95], [0.21, 4.05, 38.23], [4.97, 5.8, 35.22], [1.24, 5.8, 33.5], [4.98, 5.8, 31.8], [2.03, 4.05, 54.61], [3.95, 4.05, 52.89], [2.03, 4.05, 51.17], [3.98, 4.05, 48.15], [3.07, 2.29, 46.44], [1.15, 2.29, 44.72], [3.04, 2.29, 41.66], [2.12, 4.05, 39.95], [3.04, 2.29, 38.23], [2.14, 4.04, 35.22], [4.06, 4.04, 33.5], [2.14, 4.05, 31.79], [4.86, 9.32, 54.61], [1.12, 9.32, 52.89], [4.86, 9.32, 51.17], [1.15, 9.32, 48.15], [0.24, 7.56, 46.44], [3.98, 7.56, 44.72], [0.21, 7.56, 41.66], [4.95, 9.32, 39.95], [0.21, 7.56, 38.23], [4.98, 9.31, 35.21], [1.24, 9.31, 33.48], [4.98, 9.3, 31.77], [2.03, 7.56, 54.61], [3.95, 7.56, 52.89], [2.03, 7.56, 51.17], [3.98, 7.56, 48.15], [3.07, 5.8, 46.44], [1.15, 5.8, 44.72], [3.04, 5.81, 41.66], [2.12, 7.56, 39.95], [3.04, 5.8, 38.23], [2.15, 7.56, 35.21], [4.06, 7.55, 33.49], [2.15, 7.55, 31.76], [4.86, 12.83, 54.61], [1.12, 12.83, 52.89], [4.86, 12.83, 51.17], [1.15, 12.83, 48.15], [0.24, 11.07, 46.44], [3.98, 11.07, 44.72], [0.21, 11.07, 41.66], [4.95, 12.83, 39.95], [0.21, 11.07, 38.23], [4.98, 12.82, 35.21], [1.24, 12.83, 33.49], [4.98, 12.84, 31.78], [2.03, 11.07, 54.61], [3.95, 11.07, 52.89], [2.03, 11.07, 51.17], [3.98, 11.07, 48.15], [3.07, 9.32, 46.44], [1.15, 9.32, 44.72], [3.04, 9.32, 41.66], [2.12, 11.07, 39.95], [3.04, 9.32, 38.23], [2.15, 11.06, 35.2], [4.07, 11.07, 33.49], [2.15, 11.07, 31.76], [2.03, 0.54, 54.61], [3.95, 0.54, 52.89], [2.03, 0.54, 51.17], [3.98, 0.54, 48.15], [3.07, 12.83, 46.44], [1.15, 12.83, 44.72], [3.04, 12.83, 41.66], [2.12, 0.54, 39.95], [3.04, 12.83, 38.23], [2.15, 0.53, 35.22], [4.06, 0.53, 33.49], [2.15, 0.54, 31.78]], "relaxed_positions_A": [[2.27, 9.86, 6.83], [0.56, 2.83, 6.83], [1.36, 12.48, 6.84], [1.47, 5.46, 6.84], [3.52, 12.43, 7.48], [4.97, 5.41, 7.48], [4.4, 3.39, 7.72], [4.09, 10.41, 7.72], [5.06, 8.5, 7.73], [3.43, 1.47, 7.73], [0.34, 11.11, 8.45], [2.49, 4.09, 8.45], [1.53, 2.01, 8.59], [1.3, 9.03, 8.59], [2.02, 7.03, 8.5], [0.81, 0.0, 8.5], [4.2, 6.82, 9.2], [4.28, 13.84, 9.19], [3.08, 9.96, 9.57], [5.4, 2.93, 9.57], [2.45, 1.87, 10.61], [0.38, 8.89, 10.61], [1.36, 5.01, 10.81], [1.46, 12.04, 10.81], [3.56, 4.78, 11.42], [4.93, 11.81, 11.42], [4.22, 9.82, 11.45], [4.27, 2.8, 11.45], [5.16, 0.82, 11.67], [3.32, 7.84, 11.67], [0.52, 3.42, 12.36], [2.31, 10.44, 12.36], [1.44, 8.44, 12.57], [1.39, 1.42, 12.57], [2.11, 13.48, 12.64], [0.72, 6.46, 12.64], [4.3, 13.27, 13.26], [4.19, 6.24, 13.26], [3.21, 2.41, 13.35], [5.28, 9.43, 13.35], [2.45, 8.33, 14.53], [0.38, 1.31, 14.53], [1.36, 11.52, 14.62], [1.47, 4.49, 14.62], [3.55, 11.3, 15.25], [4.94, 4.28, 15.25], [4.22, 2.29, 15.32], [4.27, 9.32, 15.32], [5.14, 7.32, 15.52], [3.35, 0.29, 15.52], [0.52, 9.91, 16.24], [2.31, 2.89, 16.24], [1.44, 0.89, 16.44], [1.39, 7.91, 16.44], [2.11, 5.93, 16.51], [0.72, 12.95, 16.51], [4.3, 5.71, 17.14], [4.19, 12.74, 17.14], [3.21, 8.9, 17.23], [5.28, 1.88, 17.23], [2.45, 0.78, 18.41], [0.38, 7.8, 18.41], [1.36, 3.96, 18.5], [1.47, 10.99, 18.5], [3.55, 3.75, 19.12], [4.94, 10.77, 19.12], [4.22, 8.79, 19.19], [4.27, 1.76, 19.19], [5.14, 13.81, 19.4], [3.35, 6.79, 19.4], [0.52, 2.36, 20.11], [2.31, 9.38, 20.11], [1.44, 7.38, 20.32], [1.39, 0.36, 20.32], [2.11, 12.42, 20.39], [0.72, 5.4, 20.39], [4.3, 12.2, 21.01], [4.19, 5.18, 21.01], [3.21, 1.35, 21.1], [5.28, 8.37, 21.1], [2.45, 7.27, 22.28], [0.38, 0.25, 22.28], [1.36, 10.46, 22.37], [1.47, 3.43, 22.37], [3.55, 10.24, 23.0], [4.94, 3.22, 23.0], [4.22, 1.23, 23.07], [4.27, 8.26, 23.07], [5.14, 6.26, 23.27], [3.35, 13.28, 23.27], [0.51, 8.86, 23.96], [2.32, 1.84, 23.96], [1.44, 13.9, 24.18], [1.39, 6.87, 24.18], [2.12, 4.89, 24.22], [0.71, 11.92, 24.22], [4.3, 4.66, 24.83], [4.19, 11.69, 24.83], [3.22, 7.81, 25.01], [5.27, 0.79, 25.02], [2.54, 13.78, 26.08], [0.29, 6.75, 26.07], [1.44, 2.86, 26.43], [1.4, 9.88, 26.41], [3.63, 2.66, 27.08], [4.86, 9.69, 27.05], [4.14, 7.68, 27.04], [4.36, 0.65, 27.04], [5.31, 12.64, 27.16], [3.19, 5.62, 27.17], [0.59, 1.2, 27.93], [2.25, 8.23, 27.91], [1.28, 6.32, 27.93], [1.55, 13.33, 27.93], [2.13, 11.31, 28.12], [0.7, 4.3, 28.15], [4.29, 11.23, 28.72], [4.19, 4.21, 28.73], [3.37, 13.9, 28.8], [5.13, 6.92, 28.8], [4.81, 2.29, 54.6], [1.07, 2.29, 52.88], [4.82, 2.29, 51.16], [1.1, 2.29, 48.15], [0.19, 0.53, 46.43], [3.93, 0.53, 44.71], [0.16, 0.54, 41.66], [4.91, 2.29, 39.94], [0.16, 0.53, 38.22], [4.98, 2.28, 35.2], [1.24, 2.28, 33.49], [4.98, 2.29, 31.77], [4.81, 5.8, 54.6], [1.07, 5.8, 52.88], [4.82, 5.8, 51.16], [1.1, 5.8, 48.15], [0.19, 4.05, 46.43], [3.93, 4.05, 44.71], [0.16, 4.05, 41.66], [4.91, 5.8, 39.94], [0.16, 4.05, 38.22], [4.98, 5.8, 35.2], [1.24, 5.8, 33.49], [4.98, 5.8, 31.79], [1.99, 4.05, 54.6], [3.9, 4.05, 52.88], [1.99, 4.05, 51.16], [3.93, 4.05, 48.15], [3.02, 2.29, 46.43], [1.1, 2.29, 44.71], [2.99, 2.29, 41.66], [2.08, 4.05, 39.94], [2.99, 2.29, 38.22], [2.15, 4.04, 35.2], [4.07, 4.04, 33.49], [2.14, 4.04, 31.77], [4.81, 9.31, 54.6], [1.07, 9.31, 52.88], [4.82, 9.31, 51.16], [1.1, 9.32, 48.15], [0.19, 7.56, 46.43], [3.93, 7.56, 44.71], [0.16, 7.56, 41.66], [4.91, 9.31, 39.94], [0.16, 7.56, 38.22], [4.98, 9.31, 35.18], [1.24, 9.31, 33.46], [4.98, 9.3, 31.76], [1.99, 7.56, 54.6], [3.9, 7.56, 52.88], [1.99, 7.56, 51.16], [3.93, 7.56, 48.15], [3.02, 5.8, 46.43], [1.1, 5.8, 44.71], [2.99, 5.8, 41.66], [2.08, 7.56, 39.94], [2.99, 5.8, 38.22], [2.15, 7.56, 35.19], [4.07, 7.56, 33.48], [2.15, 7.54, 31.75], [4.81, 12.83, 54.6], [1.07, 12.83, 52.88], [4.82, 12.83, 51.16], [1.1, 12.83, 48.15], [0.19, 11.07, 46.43], [3.93, 11.07, 44.71], [0.16, 11.07, 41.66], [4.91, 12.83, 39.94], [0.16, 11.07, 38.22], [4.98, 12.82, 35.19], [1.24, 12.83, 33.48], [4.99, 12.84, 31.77], [1.99, 11.07, 54.6], [3.9, 11.07, 52.88], [1.99, 11.07, 51.16], [3.93, 11.07, 48.15], [3.02, 9.31, 46.43], [1.1, 9.31, 44.71], [2.99, 9.32, 41.66], [2.08, 11.07, 39.94], [2.99, 9.31, 38.22], [2.15, 11.06, 35.18], [4.07, 11.07, 33.47], [2.15, 11.07, 31.75], [1.99, 0.53, 54.6], [3.9, 0.53, 52.88], [1.99, 0.53, 51.16], [3.93, 0.54, 48.15], [3.02, 12.83, 46.43], [1.1, 12.83, 44.71], [2.99, 12.83, 41.66], [2.08, 0.53, 39.94], [2.99, 12.83, 38.22], [2.15, 0.53, 35.2], [4.06, 0.54, 33.48], [2.15, 0.54, 31.77]], "largest_force_eV_per_A": 0.036}, "run_times": ["structure search with the learned potential PET-MAD and D3 (216 atoms): 455 s on 16 vCPUs (AMD EPYC).", "r²SCAN+rVV10 potentials and edges of a bulk crystal in our DFT code, 2 runs (3 to 20 atoms): 5 to 25 s each on 16 vCPUs (AMD EPYC, Intel Xeon).", "HSE06 band edges of a bulk crystal in our DFT code (20 atoms): 13 s on 60 vCPUs (AMD EPYC).", "HSE06 band edges of a bulk crystal in our DFT code (3 atoms): 15 s on 16 vCPUs (Intel Xeon).", "r²SCAN+rVV10 relaxation of a slab in our DFT code, 3 runs (96 to 216 atoms): 183 to 630 s each on 16 vCPUs (AMD EPYC, Intel Xeon).", "r²SCAN+rVV10 single point of a slab in our DFT code, 3 runs (96 to 216 atoms): 82 to 617 s each on 16 vCPUs (AMD EPYC, Intel Xeon)."]}